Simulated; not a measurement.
{"material": "4H SiC(10-10) on I4/m CsAgO(100)", "family": "junctions of semiconductors and insulators", "design": {"substrate": "CsAgO", "film": "SiC 4H", "fit": 1}, "method": "One abrupt interface between two stoichiometric slabs in vacuum, at 0 K, with the film strained to the substrate. Indices are on the axes of each space group's standard setting. Each crystal was relaxed beforehand in r²SCAN+rVV10 in VASP. The learned potential PET-MAD ranked its faces and endings, and with D3 chose the arrangement, and but for magnetic metals and some other magnets set the film's thinning and inner displacements and each slab's far face, which DFT holds as they are. r²SCAN+rVV10 in our DFT code (PAW, 480 eV, dipole correction) relaxed up to 6 Å on each side of the interface, and the same atoms of each slab alone, for up to three pairs of endings. The values are those of the pair with the highest work of separation less the cost of its two cuts, which is the potential's less what the bare slabs gain in DFT. Band edges are those of the unstrained bulk crystals in HSE06, plus any spin–orbit shift from r²SCAN in VASP, lined up by the atoms' potentials in each slab's middle, and followed to the interface along any field there.", "check_against_measurements": {"summary": "The valence offsets were compared with published measurements on 103 pairs, whatever face was measured, and the conduction offsets on 40, many of them derived from measured gaps. They were 0.91 and 0.93 eV off (root mean square). Half of the valence offsets were within 0.38 eV, but 19 missed by over 1 eV, and the worst by 3.9 eV. Sorted afterwards, those with a face that is said to be made neutral by a partly filled plane, or with a warning of a field, did no better than predicting no change, and those with a gap of over 6 eV were about 1.2 eV off. The work and the dipole are unchecked. About a fifth of the library was added after this comparison: most of its magnets, ordered alloys and semimetals, every crystal of over 24 atoms, and those with Pr, Nd or a noble gas.", "properties": {"valence offset": {"bar": "missed, with a mean error in a change of 0.92 eV, against a bar of 0.35 and 1.76 for predicting no change", "least_change_taken_as_resolved": "0.95 eV"}, "conduction offset": {"bar": "missed, with a mean error in a change of 0.70 eV, against a bar of 0.35 and 1.42 for predicting no change", "least_change_taken_as_resolved": "0.95 eV"}}}, "known_limit": "Our DFT code often warns that a k-mesh, which is shifted off Γ, lacks the crystal's symmetry. For 107 bulk crystals with that warning, the HSE06 gaps were within 0.1 eV of VASP's. Its effect on the slabs is untested.", "warnings": ["Nothing tests how far the two crystals would react in time, or whether this interface could be grown. Other faces, endings or oxygen contents can give very different values."], "caution": "Some of these results are doubtful; see the notes after them.", "substrate": {"formula": "CsAgO", "space_group": "I4/m", "lattice_lengths_A": [10.12, 10.12, 6.149], "face": "(100)", "cells_in_the_ending": 1, "outer_planes_before_relaxing": "CsO, Ag₂ at 1.6 Å", "on_the_relaxed_bare_face": "each element's outermost atom lies at a depth of 0.0 Å for Cs, 0.4 Å for O and 1.8 Å for Ag", "hse06_gap_eV": 2.73, "r2scan_rvv10_gap_without_spin_orbit_coupling_eV": 1.8, "spin_orbit_coupling_included": true, "bare_ionisation_energy_eV": 3.76, "bare_electron_affinity_eV": 1.03}, "film": {"formula": "SiC", "space_group": "P6_3mc (4H)", "lattice_lengths_A": [3.074, 3.074, 10.063], "face": "(10-10)", "cells_in_the_ending": 1, "outer_planes_before_relaxing": "SiC, Si₂C₂ at 0.9 Å, SiC at 1.8 Å, SiC at 2.7 Å", "on_the_relaxed_bare_face": "each element's outermost atom lies at a depth of 0.0 Å for C and 0.1 Å for Si", "note": "The lattice lengths are the unstrained crystal's, and the bare levels the strained film's.", "hse06_gap_eV": 3.14, "r2scan_rvv10_gap_without_spin_orbit_coupling_eV": 2.57, "spin_orbit_coupling_included": false, "bare_ionisation_energy_eV": 6.43, "bare_electron_affinity_eV": 3.29}, "fit": "2 cells of SiC(10-10) on 1 of CsAgO(100), with [1-210] along [001], in 62.2 Å² and 160 atoms; the film is strained by +0.6% and +0.0% in the plane and +0.0% along its normal", "values": {"valence_offset_eV": 0.17, "conduction_offset_eV": 0.58, "work_of_separation_J_per_m2": 1.73, "shortest_distance_across_A": 1.63, "interface_dipole_eV": 2.84, "alignment": "staggered (type II), with the lower conduction edge in CsAgO and the higher valence edge in SiC"}, "standard_errors": {}, "definitions": {"valence_offset_eV": "The film's valence edge less the substrate's.", "conduction_offset_eV": "The film's conduction edge less the substrate's.", "work_of_separation_J_per_m2": "The energy to part the interface into two relaxed slabs, with the film still strained.", "shortest_distance_across_A": "The shortest distance between an atom of the substrate and one of the film.", "interface_dipole_eV": "How far joining raises the film's levels against the substrate's, from where a common vacuum level puts them."}, "search": ["the learned potential PET-MAD, with D3's dispersion, relaxed 32 placings, and has a work of separation of 1.77 J/m² for this one", "CsAgO ends, before relaxing and in one cell of its face, in CsO, Ag₂ at 1.6 Å", "SiC ends, before relaxing and in one cell of its face, in SiC, Si₂C₂ at 0.9 Å, SiC at 1.8 Å, SiC at 2.7 Å"], "other_endings": [], "bonding": "shortest distance across 1.63 Å (Si–O, the film's atom first); contacts within 1.17 times their covalent radii and 0.7 Å of both atoms' shortest: Si–O 1.6 per nm² at 1.63 Å, C–Ag 1.6 per nm² at 2.16 Å, Si–Ag 1.6 per nm² at 2.63 Å, C–Cs 4.8 per nm² at 3.27–3.41 Å, Si–Cs 6.4 per nm² at 3.54–4.01 Å", "structure": {"cell_A": [[6.149, 0.0, 0.0], [0.0, 10.12, 0.0], [0.0, 0.0, 53.76]], "symbols": "Cs O Ag Ag O Cs Cs O Ag Ag Cs O O Cs Ag Ag O Cs Cs O Ag Ag Cs O O Cs Ag Ag O Cs Cs O Ag Ag Cs O O Cs Ag Ag O Cs Cs O Ag Ag O Cs Si C Si Si C C Si C Si C Si Si C C Si C Si C Si Si C C Si C Si C Si Si C C Si C Si C Si Si C C Si C Si C Si Si C C Si C Si C Si Si C C Si C Si C Si Si C C Si C Si C Si Si C C Si C Si C Si Si C C Si C Si C Si Si C C Si C Si C Si Si C C Si C Si C Si Si C C Si C Si C Si Si C C Si C", "substrate_atoms": 48, "positions_from_the_learned_potential_A": [[3.07, 5.05, 7.15], [6.15, 5.06, 7.63], [6.14, 6.53, 9.04], [0.0, 3.6, 9.05], [6.15, 7.93, 10.52], [3.07, 8.15, 10.47], [3.08, 1.96, 10.47], [6.14, 2.19, 10.52], [6.15, 6.51, 11.97], [6.15, 3.62, 11.97], [0.0, 10.12, 12.36], [3.07, 10.11, 12.61], [6.14, 5.06, 13.42], [3.07, 5.07, 13.52], [3.07, 1.44, 14.07], [3.07, 8.67, 14.08], [3.07, 2.89, 15.51], [6.15, 3.06, 15.52], [0.0, 7.06, 15.53], [3.07, 7.23, 15.53], [3.07, 1.45, 16.97], [3.07, 8.68, 16.98], [3.07, 5.05, 17.52], [0.0, 5.05, 17.69], [3.07, 0.01, 18.42], [6.15, 0.01, 18.58], [0.0, 6.5, 19.13], [0.0, 3.61, 19.14], [0.0, 7.95, 20.57], [3.07, 8.12, 20.58], [3.07, 2.0, 20.59], [0.0, 2.17, 20.59], [0.0, 6.51, 22.03], [6.15, 3.62, 22.04], [6.06, 0.04, 22.51], [3.0, 9.92, 22.85], [6.12, 5.08, 23.48], [3.11, 4.72, 23.78], [3.03, 1.14, 24.4], [2.57, 8.45, 24.18], [2.96, 2.56, 25.79], [0.69, 4.11, 26.34], [5.57, 7.23, 25.33], [2.2, 6.99, 25.58], [3.49, 2.26, 27.78], [2.87, 8.16, 27.09], [3.92, 9.55, 28.24], [0.23, 0.63, 27.04], [2.37, 1.53, 46.56], [2.37, 9.94, 46.61], [3.91, 9.17, 46.0], [3.91, 4.21, 45.72], [3.91, 7.38, 45.77], [3.91, 2.39, 46.0], [2.37, 6.78, 45.05], [2.37, 4.84, 44.98], [0.84, 1.6, 44.06], [0.84, 9.87, 44.09], [2.37, 9.24, 43.23], [2.37, 4.19, 43.17], [2.37, 7.35, 43.19], [2.37, 2.31, 43.24], [3.91, 6.74, 42.33], [3.91, 4.82, 42.33], [2.37, 1.65, 41.44], [2.37, 9.87, 41.44], [3.91, 9.24, 40.55], [3.91, 4.18, 40.55], [3.91, 7.34, 40.55], [3.91, 2.28, 40.55], [2.37, 6.71, 39.66], [2.37, 4.81, 39.66], [0.84, 1.65, 38.77], [0.84, 9.87, 38.77], [2.37, 9.24, 37.89], [2.37, 4.18, 37.89], [2.37, 7.34, 37.89], [2.37, 2.28, 37.89], [3.91, 6.71, 37.0], [3.91, 4.81, 37.0], [2.37, 1.65, 36.11], [2.37, 9.87, 36.11], [3.91, 9.24, 35.22], [3.91, 4.18, 35.22], [3.91, 7.34, 35.22], [3.91, 2.28, 35.22], [2.37, 6.71, 34.34], [2.37, 4.81, 34.33], [0.84, 1.67, 33.43], [0.84, 9.87, 33.43], [2.39, 9.26, 32.58], [2.38, 4.17, 32.56], [2.37, 7.37, 32.56], [2.37, 2.28, 32.55], [3.9, 6.67, 31.73], [3.91, 4.81, 31.7], [2.36, 1.72, 30.69], [2.41, 9.9, 30.76], [0.84, 9.2, 30.2], [0.85, 4.12, 29.84], [0.84, 7.42, 29.84], [0.83, 2.3, 29.89], [2.4, 6.6, 29.18], [2.36, 4.87, 29.12], [5.45, 1.53, 46.56], [5.45, 9.94, 46.61], [0.83, 9.17, 46.0], [0.83, 4.21, 45.72], [0.83, 7.38, 45.77], [0.84, 2.39, 46.0], [5.44, 6.78, 45.05], [5.44, 4.84, 44.98], [3.91, 1.6, 44.06], [3.91, 9.87, 44.09], [5.45, 9.24, 43.23], [5.45, 4.19, 43.17], [5.45, 7.35, 43.19], [5.45, 2.31, 43.24], [0.84, 6.74, 42.33], [0.84, 4.82, 42.33], [5.45, 1.65, 41.44], [5.45, 9.87, 41.44], [0.83, 9.24, 40.55], [0.84, 4.18, 40.55], [0.84, 7.34, 40.55], [0.84, 2.28, 40.55], [5.45, 6.71, 39.66], [5.45, 4.81, 39.66], [3.91, 1.65, 38.77], [3.91, 9.87, 38.77], [5.45, 9.24, 37.89], [5.45, 4.18, 37.89], [5.45, 7.34, 37.89], [5.45, 2.28, 37.89], [0.84, 6.71, 37.0], [0.84, 4.81, 37.0], [5.45, 1.65, 36.11], [5.45, 9.87, 36.11], [0.83, 9.24, 35.22], [0.84, 4.18, 35.22], [0.84, 7.34, 35.22], [0.84, 2.28, 35.22], [5.45, 6.71, 34.34], [5.45, 4.81, 34.33], [3.91, 1.68, 33.43], [3.91, 9.88, 33.45], [5.44, 9.26, 32.57], [5.44, 4.17, 32.55], [5.45, 7.36, 32.56], [5.44, 2.28, 32.55], [0.84, 6.66, 31.74], [0.84, 4.81, 31.69], [5.46, 1.73, 30.69], [5.42, 9.9, 30.75], [3.91, 9.25, 29.83], [3.9, 4.15, 29.84], [3.91, 7.38, 29.94], [3.9, 2.31, 29.89], [5.43, 6.58, 29.32], [5.45, 4.87, 29.16]], "relaxed_positions_A": [[3.07, 5.05, 7.15], [6.15, 5.06, 7.63], [6.14, 6.53, 9.04], [0.0, 3.6, 9.05], [6.15, 7.93, 10.52], [3.07, 8.15, 10.47], [3.08, 1.96, 10.47], [6.14, 2.19, 10.52], [6.15, 6.51, 11.97], [6.15, 3.62, 11.97], [0.0, 10.12, 12.36], [3.07, 10.11, 12.61], [6.14, 5.06, 13.42], [3.07, 5.07, 13.52], [3.07, 1.44, 14.07], [3.07, 8.67, 14.08], [3.07, 2.89, 15.51], [6.15, 3.06, 15.52], [0.0, 7.06, 15.53], [3.07, 7.23, 15.53], [3.07, 1.45, 16.97], [3.07, 8.68, 16.98], [3.07, 5.05, 17.52], [0.0, 5.05, 17.69], [3.07, 0.01, 18.42], [6.15, 0.01, 18.58], [0.0, 6.5, 19.13], [0.0, 3.61, 19.14], [0.0, 7.95, 20.57], [3.07, 8.12, 20.58], [3.07, 2.0, 20.59], [0.0, 2.17, 20.59], [0.0, 6.51, 22.03], [6.15, 3.62, 22.04], [6.06, 0.05, 22.54], [3.03, 9.94, 22.8], [6.12, 5.07, 23.48], [3.11, 4.73, 23.77], [3.05, 1.14, 24.37], [2.62, 8.46, 24.15], [2.96, 2.55, 25.77], [0.67, 4.06, 26.3], [5.62, 7.22, 25.34], [2.26, 6.98, 25.51], [3.51, 2.23, 27.75], [2.88, 8.15, 27.04], [3.9, 9.54, 28.22], [0.24, 0.59, 27.0], [2.36, 1.54, 46.55], [2.36, 9.95, 46.61], [3.9, 9.18, 45.99], [3.89, 4.22, 45.71], [3.89, 7.39, 45.77], [3.9, 2.41, 45.99], [2.36, 6.79, 45.04], [2.36, 4.85, 44.97], [0.82, 1.61, 44.06], [0.82, 9.88, 44.09], [2.36, 9.25, 43.22], [2.36, 4.2, 43.16], [2.36, 7.36, 43.19], [2.36, 2.32, 43.24], [3.9, 6.75, 42.32], [3.9, 4.83, 42.32], [2.36, 1.66, 41.43], [2.36, 9.88, 41.43], [3.9, 9.25, 40.54], [3.9, 4.19, 40.54], [3.9, 7.36, 40.54], [3.9, 2.29, 40.54], [2.36, 6.72, 39.65], [2.36, 4.82, 39.65], [0.82, 1.66, 38.77], [0.82, 9.88, 38.77], [2.36, 9.25, 37.88], [2.36, 4.19, 37.88], [2.36, 7.36, 37.88], [2.36, 2.29, 37.88], [3.9, 6.72, 36.99], [3.9, 4.82, 36.99], [2.36, 1.66, 36.1], [2.36, 9.88, 36.1], [3.9, 9.25, 35.22], [3.9, 4.19, 35.22], [3.9, 7.36, 35.22], [3.9, 2.29, 35.22], [2.36, 6.72, 34.33], [2.36, 4.82, 34.33], [0.82, 1.68, 33.42], [0.82, 9.89, 33.43], [2.37, 9.27, 32.57], [2.36, 4.18, 32.55], [2.36, 7.38, 32.55], [2.36, 2.29, 32.54], [3.89, 6.68, 31.71], [3.89, 4.82, 31.68], [2.34, 1.73, 30.69], [2.39, 9.92, 30.75], [0.83, 9.23, 30.2], [0.83, 4.13, 29.83], [0.83, 7.45, 29.8], [0.82, 2.3, 29.87], [2.39, 6.64, 29.15], [2.35, 4.91, 29.15], [5.43, 1.54, 46.55], [5.43, 9.95, 46.61], [0.82, 9.18, 45.99], [0.82, 4.22, 45.71], [0.82, 7.39, 45.77], [0.82, 2.41, 45.99], [5.43, 6.79, 45.04], [5.43, 4.85, 44.97], [3.9, 1.61, 44.06], [3.9, 9.88, 44.09], [5.43, 9.25, 43.22], [5.43, 4.2, 43.16], [5.43, 7.36, 43.19], [5.44, 2.32, 43.24], [0.82, 6.75, 42.32], [0.82, 4.83, 42.32], [5.44, 1.66, 41.43], [5.43, 9.88, 41.43], [0.82, 9.25, 40.54], [0.82, 4.19, 40.54], [0.82, 7.36, 40.54], [0.82, 2.29, 40.54], [5.43, 6.72, 39.65], [5.43, 4.82, 39.65], [3.9, 1.66, 38.77], [3.9, 9.88, 38.77], [5.43, 9.25, 37.88], [5.43, 4.19, 37.88], [5.44, 7.36, 37.88], [5.44, 2.29, 37.88], [0.82, 6.72, 36.99], [0.82, 4.82, 36.99], [5.44, 1.66, 36.1], [5.43, 9.88, 36.1], [0.82, 9.25, 35.22], [0.82, 4.19, 35.22], [0.82, 7.36, 35.22], [0.82, 2.29, 35.22], [5.43, 6.72, 34.33], [5.43, 4.82, 34.33], [3.89, 1.69, 33.42], [3.9, 9.89, 33.44], [5.42, 9.27, 32.56], [5.43, 4.18, 32.55], [5.43, 7.37, 32.55], [5.43, 2.29, 32.54], [0.83, 6.68, 31.72], [0.82, 4.82, 31.67], [5.44, 1.74, 30.68], [5.4, 9.92, 30.74], [3.89, 9.26, 29.82], [3.89, 4.17, 29.83], [3.89, 7.4, 29.94], [3.89, 2.33, 29.88], [5.41, 6.61, 29.29], [5.44, 4.9, 29.14]], "largest_force_eV_per_A": 0.038}, "notes_on_the_results": {"warnings": ["Alone, the slab of SiC has states deep in its gap, as a face that isn't fully reconstructed does. Its bare levels, the dipole and the work may therefore be far from a real surface's, and so may the line-up where the crystals hardly bond.", "The joined cell has rearranged, moving an atom of Cs in CsAgO by 1.8 Å, and another search could end elsewhere.", "The crystals have begun to react or mix, and the values include that. These atoms have lost at least half of their shortest bonds to their own crystal, and are bonded to the other: 1 Ag of CsAgO (from O to C) and 1 O of CsAgO (from Ag to Si)."]}, "run_times": ["structure search with the learned potential PET-MAD and D3 (160 atoms): 475 s on 16 vCPUs (Intel Xeon).", "r²SCAN+rVV10 potentials and edges of a bulk crystal in our DFT code, 2 runs (8 to 12 atoms): 8 to 9 s each on 16 vCPUs (AMD EPYC).", "HSE06 band edges of a bulk crystal in our DFT code, 2 runs (8 to 12 atoms): 6 to 19 s each on 16 vCPUs (AMD EPYC).", "r²SCAN+rVV10 relaxation of a slab in our DFT code, 3 runs (48 to 160 atoms): 170 to 1,524 s each on 16 vCPUs (Intel Xeon).", "r²SCAN+rVV10 single point of a slab in our DFT code, 3 runs (48 to 160 atoms): 34 to 138 s each on 16 vCPUs (Intel Xeon)."]}